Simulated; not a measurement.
{"material": "Pa-3 FeS₂(100) on I4₁/a BaWO₄(001)", "family": "junctions of semiconductors and insulators", "design": {"substrate": "BaWO4", "film": "FeS2", "fit": 1}, "method": "One abrupt interface between two stoichiometric slabs in vacuum, at 0 K, with the film strained to the substrate. Indices are on the axes of each space group's standard setting. Each crystal was relaxed beforehand in r²SCAN+rVV10 in VASP. The learned potential PET-MAD ranked its faces and endings, and with D3 chose the arrangement, and but for magnetic metals and some other magnets set the film's thinning and inner displacements and each slab's far face, which DFT holds as they are. r²SCAN+rVV10 in our DFT code (PAW, 480 eV, dipole correction) relaxed up to 6 Å on each side of the interface, and the same atoms of each slab alone, for up to three pairs of endings. The values are those of the pair with the highest work of separation less the cost of its two cuts, which is the potential's less what the bare slabs gain in DFT. Band edges are those of the unstrained bulk crystals in HSE06, plus any spin–orbit shift from r²SCAN in VASP, lined up by the atoms' potentials in each slab's middle, and followed to the interface along any field there.", "check_against_measurements": {"summary": "The valence offsets were compared with published measurements on 103 pairs, whatever face was measured, and the conduction offsets on 40, many of them derived from measured gaps. They were 0.91 and 0.93 eV off (root mean square). Half of the valence offsets were within 0.38 eV, but 19 missed by over 1 eV, and the worst by 3.9 eV. Sorted afterwards, those with a face that is said to be made neutral by a partly filled plane, or with a warning of a field, did no better than predicting no change, and those with a gap of over 6 eV were about 1.2 eV off. The work and the dipole are unchecked. About a fifth of the library was added after this comparison: most of its magnets, ordered alloys and semimetals, every crystal of over 24 atoms, and those with Pr, Nd or a noble gas.", "properties": {"valence offset": {"bar": "missed, with a mean error in a change of 0.92 eV, against a bar of 0.35 and 1.76 for predicting no change", "least_change_taken_as_resolved": "0.95 eV"}, "conduction offset": {"bar": "missed, with a mean error in a change of 0.70 eV, against a bar of 0.35 and 1.42 for predicting no change", "least_change_taken_as_resolved": "0.95 eV"}}}, "known_limit": "Our DFT code often warns that a k-mesh, which is shifted off Γ, lacks the crystal's symmetry. For 107 bulk crystals with that warning, the HSE06 gaps were within 0.1 eV of VASP's. Its effect on the slabs is untested.", "warnings": ["Nothing tests how far the two crystals would react in time, or whether this interface could be grown. Other faces, endings or oxygen contents can give very different values."], "substrate": {"formula": "BaWO4", "space_group": "I4_1/a", "lattice_lengths_A": [5.609, 5.609, 12.56], "face": "(001)", "cells_in_the_ending": 1, "outer_planes_before_relaxing": "O₂, BaW at 1.0 Å, O₂ at 2.0 Å", "on_the_relaxed_bare_face": "each element's outermost atom lies at a depth of 0.0 Å for O, 0.9 Å for Ba and 1.0 Å for W", "hse06_gap_eV": 6.22, "r2scan_rvv10_gap_without_spin_orbit_coupling_eV": 5.19, "spin_orbit_coupling_included": true, "bare_ionisation_energy_eV": 8.03, "bare_electron_affinity_eV": 1.81}, "film": {"formula": "FeS2", "space_group": "Pa-3", "lattice_lengths_A": [5.389, 5.389, 5.389], "face": "(100)", "cells_in_the_ending": 1, "outer_planes_before_relaxing": "S₂, Fe₂ at 0.6 Å, S₂ at 1.2 Å, S₂ at 2.7 Å", "on_the_relaxed_bare_face": "each element's outermost atom lies at a depth of 0.0 Å for S and 0.7 Å for Fe", "note": "The lattice lengths are the unstrained crystal's, and the bare levels the strained film's.", "hse06_gap_eV": 2.24, "r2scan_rvv10_gap_without_spin_orbit_coupling_eV": 0.92, "spin_orbit_coupling_included": false, "bare_ionisation_energy_eV": 6.47, "bare_electron_affinity_eV": 4.23}, "fit": "1 cell of FeS₂(100) on 1 of BaWO₄(001), with [001] along [100], in 31.5 Å² and 90 atoms; the film is strained by +4.1% and +4.1% in the plane and −1.1% along its normal", "values": {"valence_offset_eV": 2.62, "conduction_offset_eV": -1.35, "work_of_separation_J_per_m2": 1.18, "shortest_distance_across_A": 2.1, "interface_dipole_eV": 1.07, "alignment": "straddling (type I), with the lower conduction edge in FeS₂ and the higher valence edge in FeS₂"}, "standard_errors": {}, "definitions": {"valence_offset_eV": "The film's valence edge less the substrate's.", "conduction_offset_eV": "The film's conduction edge less the substrate's.", "work_of_separation_J_per_m2": "The energy to part the interface into two relaxed slabs, with the film still strained.", "shortest_distance_across_A": "The shortest distance between an atom of the substrate and one of the film.", "interface_dipole_eV": "How far joining raises the film's levels against the substrate's, from where a common vacuum level puts them."}, "search": ["the learned potential PET-MAD, with D3's dispersion, relaxed 32 placings, and has a work of separation of 1.06 J/m² for this one", "BaWO₄ ends, before relaxing and in one cell of its face, in O₂, BaW at 1.0 Å, O₂ at 2.0 Å", "FeS₂ ends, before relaxing and in one cell of its face, in S₂, Fe₂ at 0.6 Å, S₂ at 1.2 Å, S₂ at 2.7 Å"], "other_endings": [], "bonding": "shortest distance across 2.10 Å (Fe–O, the film's atom first); contacts within 1.17 times their covalent radii and 0.7 Å of both atoms' shortest: Fe–O 6.4 per nm² at 2.10–2.12 Å, S–Ba 6.4 per nm² at 3.00–3.15 Å", "structure": {"cell_A": [[5.609, 0.0, 0.0], [0.0, 5.609, 0.0], [0.0, 0.0, 56.0]], "symbols": "O O Ba W O O O O Ba W O O O O Ba W O O O O Ba W O O O O Ba W O O O O Ba W O O S S Fe Fe S S S S Fe Fe S S S S Fe Fe S S S S Fe Fe S S S S Fe Fe S S S S Fe Fe S S S S Fe Fe S S S S Fe Fe S S S S Fe Fe S S", "substrate_atoms": 36, "positions_from_the_learned_potential_A": [[1.21, 3.6, 7.22], [4.38, 2.01, 7.22], [2.81, 5.61, 8.14], [5.61, 2.8, 8.23], [4.8, 4.11, 9.18], [0.81, 1.49, 9.16], [3.53, 1.51, 10.3], [2.08, 4.1, 10.3], [0.0, 0.0, 11.29], [2.81, 2.8, 11.29], [1.51, 2.09, 12.29], [4.1, 3.52, 12.29], [4.1, 0.72, 13.43], [1.51, 4.89, 13.43], [0.0, 2.8, 14.43], [2.8, 0.0, 14.43], [2.09, 1.3, 15.43], [3.52, 4.31, 15.43], [0.72, 4.31, 16.57], [4.89, 1.3, 16.57], [2.8, 2.8, 17.57], [0.0, 0.0, 17.57], [4.31, 4.89, 18.57], [1.3, 0.72, 18.57], [1.3, 3.52, 19.71], [4.31, 2.09, 19.71], [2.81, 5.61, 20.69], [0.0, 2.8, 20.69], [4.89, 4.08, 21.69], [0.72, 1.49, 21.68], [3.53, 1.53, 23.0], [2.08, 4.03, 22.93], [0.03, 5.59, 23.75], [2.8, 2.81, 24.0], [1.53, 2.06, 25.01], [4.05, 3.66, 24.98], [0.37, 3.63, 48.78], [3.18, 2.21, 48.77], [1.13, 1.6, 48.1], [3.93, 4.25, 48.11], [1.73, 4.98, 47.71], [4.53, 0.86, 47.71], [4.5, 3.68, 46.14], [1.69, 2.16, 46.14], [3.85, 1.52, 45.56], [1.04, 4.32, 45.56], [3.21, 4.97, 44.96], [0.4, 0.87, 44.96], [0.42, 3.69, 43.51], [3.22, 2.16, 43.51], [1.06, 1.52, 42.91], [3.86, 4.33, 42.91], [1.69, 4.96, 42.3], [4.5, 0.88, 42.3], [4.5, 3.68, 40.84], [1.69, 2.16, 40.84], [3.86, 1.52, 40.24], [1.05, 4.32, 40.24], [3.23, 4.97, 39.64], [0.42, 0.88, 39.64], [0.42, 3.69, 38.18], [3.22, 2.16, 38.18], [1.06, 1.52, 37.57], [3.86, 4.33, 37.57], [1.69, 4.96, 36.97], [4.5, 0.88, 36.97], [4.5, 3.68, 35.51], [1.69, 2.16, 35.51], [3.86, 1.52, 34.91], [1.05, 4.32, 34.91], [3.23, 4.97, 34.31], [0.42, 0.88, 34.31], [0.42, 3.69, 32.85], [3.22, 2.16, 32.84], [1.06, 1.52, 32.24], [3.86, 4.33, 32.24], [1.69, 4.96, 31.64], [4.5, 0.88, 31.64], [4.51, 3.68, 30.19], [1.7, 2.16, 30.19], [3.86, 1.53, 29.6], [1.06, 4.32, 29.59], [3.23, 4.95, 28.99], [0.43, 0.89, 28.99], [0.39, 3.68, 27.48], [3.2, 2.16, 27.53], [1.02, 1.5, 26.96], [3.8, 4.34, 26.96], [1.71, 4.99, 26.4], [4.49, 0.86, 26.42]], "relaxed_positions_A": [[1.21, 3.6, 7.22], [4.38, 2.01, 7.22], [2.81, 5.61, 8.14], [5.61, 2.8, 8.23], [4.8, 4.11, 9.18], [0.81, 1.49, 9.16], [3.53, 1.51, 10.3], [2.08, 4.1, 10.3], [0.0, 0.0, 11.29], [2.81, 2.8, 11.29], [1.51, 2.09, 12.29], [4.1, 3.52, 12.29], [4.1, 0.72, 13.43], [1.51, 4.89, 13.43], [0.0, 2.8, 14.43], [2.8, 0.0, 14.43], [2.09, 1.3, 15.43], [3.52, 4.31, 15.43], [0.72, 4.31, 16.57], [4.89, 1.3, 16.57], [2.8, 2.8, 17.57], [0.0, 0.0, 17.57], [4.31, 4.89, 18.57], [1.3, 0.72, 18.57], [1.3, 3.52, 19.71], [4.31, 2.09, 19.71], [2.82, 5.61, 20.75], [0.0, 2.8, 20.7], [4.89, 4.08, 21.69], [0.71, 1.48, 21.67], [3.54, 1.54, 22.98], [2.06, 4.01, 22.89], [0.04, 5.58, 23.77], [2.8, 2.81, 24.0], [1.51, 2.06, 24.99], [4.05, 3.68, 24.95], [0.36, 3.63, 48.8], [3.16, 2.21, 48.79], [1.11, 1.6, 48.12], [3.92, 4.25, 48.13], [1.71, 4.98, 47.73], [4.52, 0.86, 47.73], [4.48, 3.68, 46.16], [1.68, 2.16, 46.16], [3.84, 1.52, 45.58], [1.03, 4.32, 45.58], [3.19, 4.97, 44.98], [0.39, 0.87, 44.98], [0.4, 3.69, 43.53], [3.21, 2.16, 43.53], [1.04, 1.52, 42.93], [3.84, 4.33, 42.93], [1.68, 4.96, 42.33], [4.48, 0.88, 42.32], [4.48, 3.69, 40.86], [1.68, 2.16, 40.86], [3.85, 1.52, 40.26], [1.04, 4.32, 40.26], [3.21, 4.97, 39.66], [0.4, 0.88, 39.66], [0.4, 3.69, 38.2], [3.21, 2.16, 38.2], [1.04, 1.52, 37.6], [3.84, 4.33, 37.6], [1.68, 4.96, 36.99], [4.48, 0.88, 36.99], [4.48, 3.69, 35.53], [1.68, 2.16, 35.53], [3.85, 1.52, 34.93], [1.04, 4.32, 34.93], [3.21, 4.97, 34.33], [0.4, 0.88, 34.33], [0.4, 3.69, 32.87], [3.21, 2.16, 32.87], [1.04, 1.52, 32.26], [3.84, 4.33, 32.26], [1.68, 4.96, 31.66], [4.48, 0.88, 31.66], [4.49, 3.68, 30.2], [1.68, 2.16, 30.2], [3.84, 1.52, 29.59], [1.04, 4.32, 29.58], [3.22, 4.96, 28.98], [0.41, 0.89, 28.98], [0.39, 3.68, 27.47], [3.18, 2.16, 27.52], [1.01, 1.5, 26.94], [3.79, 4.34, 26.95], [1.72, 4.99, 26.37], [4.48, 0.86, 26.39]], "largest_force_eV_per_A": 0.06}, "run_times": ["structure search with the learned potential PET-MAD and D3 (90 atoms): 206 s on 16 vCPUs (Intel Xeon).", "r²SCAN+rVV10 potentials and edges of a bulk crystal in our DFT code, 2 runs (12 atoms): 6 to 13 s each on 16 vCPUs (AMD EPYC).", "HSE06 band edges of a bulk crystal in our DFT code, 2 runs (12 atoms): 9 to 25 s each on 16 vCPUs (AMD EPYC, Intel Xeon).", "r²SCAN+rVV10 relaxation of a slab in our DFT code, 3 runs (36 to 90 atoms): 32 to 489 s each on 16 vCPUs (AMD EPYC, Intel Xeon).", "r²SCAN+rVV10 single point of a slab in our DFT code, 3 runs (36 to 90 atoms): 18 to 57 s each on 16 vCPUs (AMD EPYC)."]}